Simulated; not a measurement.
{"material": "R-3 In₆WO₁₂(0001) on Fm-3m K₂Te(111)", "family": "junctions of semiconductors and insulators", "design": {"substrate": "K2Te", "film": "In6WO12", "fit": 1}, "method": "One abrupt interface between two stoichiometric slabs in vacuum, at 0 K, with the film strained to the substrate. Indices are on the axes of each space group's standard setting. Each crystal was relaxed beforehand in r²SCAN+rVV10 in VASP. The learned potential PET-MAD ranked its faces and endings, and with D3 chose the arrangement, and but for magnetic metals and some other magnets set the film's thinning and inner displacements and each slab's far face, which DFT holds as they are. r²SCAN+rVV10 in our DFT code (PAW, 480 eV, dipole correction) relaxed up to 6 Å on each side of the interface, and the same atoms of each slab alone, for up to three pairs of endings. The values are those of the pair with the highest work of separation less the cost of its two cuts, which is the potential's less what the bare slabs gain in DFT. Band edges are those of the unstrained bulk crystals in HSE06, plus any spin–orbit shift from r²SCAN in VASP, lined up by the atoms' potentials in each slab's middle, and followed to the interface along any field there.", "check_against_measurements": {"summary": "The valence offsets were compared with published measurements on 103 pairs, whatever face was measured, and the conduction offsets on 40, many of them derived from measured gaps. They were 0.91 and 0.93 eV off (root mean square). Half of the valence offsets were within 0.38 eV, but 19 missed by over 1 eV, and the worst by 3.9 eV. Sorted afterwards, those with a face that is said to be made neutral by a partly filled plane, or with a warning of a field, did no better than predicting no change, and those with a gap of over 6 eV were about 1.2 eV off. The work and the dipole are unchecked. About a fifth of the library was added after this comparison: most of its magnets, ordered alloys and semimetals, every crystal of over 24 atoms, and those with Pr, Nd or a noble gas.", "properties": {"valence offset": {"bar": "missed, with a mean error in a change of 0.92 eV, against a bar of 0.35 and 1.76 for predicting no change", "least_change_taken_as_resolved": "0.95 eV"}, "conduction offset": {"bar": "missed, with a mean error in a change of 0.70 eV, against a bar of 0.35 and 1.42 for predicting no change", "least_change_taken_as_resolved": "0.95 eV"}}}, "known_limit": "Our DFT code often warns that a k-mesh, which is shifted off Γ, lacks the crystal's symmetry. For 107 bulk crystals with that warning, the HSE06 gaps were within 0.1 eV of VASP's. Its effect on the slabs is untested.", "warnings": ["Nothing tests how far the two crystals would react in time, or whether this interface could be grown. Other faces, endings or oxygen contents can give very different values."], "substrate": {"formula": "K2Te", "space_group": "Fm-3m", "lattice_lengths_A": [8.131, 8.131, 8.131], "face": "(111)", "cells_in_the_ending": 1, "outer_planes_before_relaxing": "K, Te at 1.2 Å, K at 2.3 Å", "on_the_relaxed_bare_face": "each element's outermost atom lies at a depth of 0.0 Å for K and 1.1 Å for Te", "hse06_gap_eV": 2.78, "r2scan_rvv10_gap_without_spin_orbit_coupling_eV": 2.53, "spin_orbit_coupling_included": true, "bare_ionisation_energy_eV": 3.87, "bare_electron_affinity_eV": 1.09}, "film": {"formula": "In6WO12", "space_group": "R-3", "lattice_lengths_A": [9.497, 9.497, 8.948], "face": "(0001)", "cells_in_the_ending": 1, "outer_planes_before_relaxing": "O₃, O₃ at 0.5 Å, In₃W at 0.9 Å, In₃ at 1.3 Å", "on_the_relaxed_bare_face": "each element's outermost atom lies at a depth of 0.0 Å for O, 1.0 Å for W and 1.1 Å for In", "note": "The lattice lengths are the unstrained crystal's, and the bare levels the strained film's.", "hse06_gap_eV": 3.72, "r2scan_rvv10_gap_without_spin_orbit_coupling_eV": 2.7, "spin_orbit_coupling_included": true, "bare_ionisation_energy_eV": 7.92, "bare_electron_affinity_eV": 4.2}, "fit": "1 cell of In₆WO₁₂(0001) on 3 of K₂Te(111), with [11-20] along [1-21], in 85.9 Å² and 169 atoms; the film is strained by +4.9% and +4.9% in the plane and −3.7% along its normal", "values": {"valence_offset_eV": -2.2, "conduction_offset_eV": -1.26, "work_of_separation_J_per_m2": 0.53, "shortest_distance_across_A": 2.65, "interface_dipole_eV": 1.85, "alignment": "staggered (type II), with the lower conduction edge in In₆WO₁₂ and the higher valence edge in K₂Te"}, "standard_errors": {}, "definitions": {"valence_offset_eV": "The film's valence edge less the substrate's.", "conduction_offset_eV": "The film's conduction edge less the substrate's.", "work_of_separation_J_per_m2": "The energy to part the interface into two relaxed slabs, with the film still strained.", "shortest_distance_across_A": "The shortest distance between an atom of the substrate and one of the film.", "interface_dipole_eV": "How far joining raises the film's levels against the substrate's, from where a common vacuum level puts them."}, "search": ["the learned potential PET-MAD, with D3's dispersion, relaxed 32 placings, and has a work of separation of 0.56 J/m² for this one", "K₂Te ends, before relaxing and in one cell of its face, in K, Te at 1.2 Å, K at 2.3 Å", "In₆WO₁₂ ends, before relaxing and in one cell of its face, in O₃, O₃ at 0.5 Å, In₃W at 0.9 Å, In₃ at 1.3 Å"], "other_endings": [], "bonding": "shortest distance across 2.65 Å (O–K, the film's atom first); contacts within 1.17 times their covalent radii and 0.7 Å of both atoms' shortest: O–K 5.8 per nm² at 2.65–2.73 Å, In–Te 1.2 per nm² at 2.95 Å, In–K 1.2 per nm² at 3.30 Å", "structure": {"cell_A": [[0.0, 9.959, 0.0], [-8.624, -4.979, 0.0], [0.0, 0.0, 51.2]], "symbols": "K Te K K Te K K Te K K Te K K Te K K Te K K Te K K Te K K Te K K Te K K Te K K Te K O O O O O O In In In W In In In O O O O O O O O O O O O In In In W In In In O O O O O O O O O O O O In In In W In In In O O O O O O O O O O O O In In In W In In In O O O O O O O O O O O O In In In W In In In O O O O O O O O O O O O In In In W In In In O O O O O O O O O O O O In In In W In In In O O O O O O", "substrate_atoms": 36, "positions_from_the_learned_potential_A": [[-5.75, 3.32, 6.82], [-5.75, 0.0, 7.92], [-2.87, 1.67, 9.14], [-5.75, -0.0, 11.47], [-2.87, 1.66, 12.64], [-5.75, 3.32, 13.82], [-2.87, 1.66, 16.16], [-5.75, 3.32, 17.34], [-5.75, -0.0, 18.51], [-5.72, 3.23, 20.99], [-5.87, -0.01, 22.71], [-2.53, 1.65, 23.16], [-0.0, 3.32, 6.82], [-8.62, -4.98, 7.92], [-5.74, -3.31, 9.14], [0.0, 0.0, 11.47], [-5.75, -3.32, 12.64], [-8.62, -1.66, 13.82], [-5.75, -3.32, 16.16], [0.0, 3.32, 17.34], [0.0, 0.0, 18.51], [-8.61, -1.6, 20.96], [-8.48, 5.04, 21.78], [-5.67, 6.53, 23.06], [-2.88, -1.66, 6.82], [-2.87, 4.98, 7.92], [-8.62, 1.67, 9.14], [-2.87, 4.98, 11.47], [0.0, 6.64, 12.64], [-2.87, 8.3, 13.82], [0.0, 6.64, 16.16], [-2.87, -1.66, 17.34], [-2.87, 4.98, 18.51], [-2.86, -1.63, 21.08], [-2.89, 4.92, 21.82], [-0.28, 6.89, 23.23], [-3.63, 7.53, 44.38], [-0.78, 7.81, 44.38], [-2.45, 0.18, 44.38], [-3.27, 4.3, 43.95], [-6.79, 4.75, 43.95], [-5.41, 1.47, 43.95], [-7.3, 2.68, 43.56], [-3.37, 2.06, 43.55], [-4.79, 5.78, 43.56], [-2.28, 8.49, 43.59], [-5.8, -0.44, 43.1], [-1.42, 4.92, 43.1], [-8.25, -3.93, 43.1], [-1.23, 2.53, 43.01], [-6.27, -2.56, 43.01], [-7.97, 0.59, 43.01], [-0.8, 9.3, 42.33], [-3.74, -0.6, 42.33], [-2.32, 6.78, 42.34], [-6.61, 2.7, 41.54], [-3.73, 2.64, 41.54], [-5.12, 5.15, 41.55], [-6.18, -0.53, 41.0], [-1.15, 4.64, 40.99], [-8.14, -3.56, 40.99], [-1.51, 2.56, 40.75], [-6.17, -2.81, 40.75], [-7.79, 0.82, 40.75], [-5.16, 3.51, 40.48], [-0.2, 9.4, 40.31], [-4.13, -0.11, 40.31], [-2.53, 6.22, 40.32], [-4.2, -2.42, 40.0], [-0.5, 7.3, 39.99], [-2.14, 0.65, 40.0], [-3.7, 4.22, 39.48], [-6.52, 4.4, 39.48], [-5.26, 1.86, 39.49], [-0.87, 2.78, 38.68], [-6.67, -2.39, 38.68], [-7.93, 0.15, 38.69], [-0.37, 9.43, 38.16], [-4.05, -0.3, 38.16], [-2.41, 6.35, 38.17], [-4.42, -2.39, 37.85], [-0.42, 7.09, 37.85], [-2.0, 0.84, 37.85], [-8.03, -1.47, 37.65], [-3.02, 4.41, 37.45], [-7.01, 4.91, 37.45], [-5.44, 1.2, 37.45], [-7.06, 2.56, 37.13], [-3.38, 2.32, 37.13], [-5.02, 5.63, 37.13], [-6.57, -0.76, 36.61], [-0.77, 4.4, 36.61], [-8.14, -3.12, 36.62], [-3.75, 7.75, 35.81], [-0.92, 7.57, 35.81], [-2.18, 0.15, 35.82], [-3.25, 4.45, 35.29], [-6.93, 4.68, 35.29], [-5.29, 1.37, 35.29], [-7.29, 2.59, 34.98], [-3.3, 2.11, 34.97], [-4.87, 5.82, 34.98], [-2.28, 8.48, 34.78], [-5.89, -0.57, 34.58], [-1.27, 4.91, 34.58], [-8.31, -3.78, 34.58], [-1.31, 2.56, 34.26], [-6.26, -2.66, 34.26], [-7.89, 0.65, 34.26], [-0.82, 9.2, 33.73], [-3.64, -0.58, 33.74], [-2.39, 6.84, 33.74], [-6.62, 2.78, 32.94], [-3.8, 2.59, 32.94], [-5.05, 5.12, 32.95], [-6.12, -0.53, 32.42], [-1.18, 4.68, 32.42], [-8.16, -3.61, 32.42], [-1.54, 2.59, 32.1], [-6.17, -2.87, 32.1], [-7.75, 0.84, 32.1], [-5.16, 3.51, 31.9], [-0.14, 9.39, 31.7], [-4.14, -0.07, 31.71], [-2.56, 6.18, 31.71], [-4.19, 7.54, 31.39], [-0.51, 7.3, 31.39], [-2.14, 0.65, 31.39], [-3.7, 4.22, 30.86], [-6.52, 4.4, 30.87], [-5.26, 1.86, 30.87], [-0.9, 2.75, 30.08], [-6.72, -2.26, 30.06], [-7.97, 0.18, 30.0], [-0.34, 9.36, 29.57], [-4.16, -0.28, 29.53], [-2.44, 6.37, 29.56], [-4.25, -2.34, 29.24], [-0.41, 7.11, 29.3], [-1.82, 0.92, 29.27], [-8.04, -1.45, 29.03], [-3.06, 4.42, 28.81], [-7.0, 4.93, 28.86], [-5.34, 1.32, 28.79], [-7.01, 2.6, 28.48], [-3.38, 2.32, 28.47], [-5.04, 5.73, 28.61], [-6.9, -0.87, 27.71], [-0.97, 4.26, 28.02], [-8.23, -3.3, 28.09], [-3.79, -2.14, 27.07], [-0.97, 7.27, 27.3], [-2.15, 0.01, 27.39], [-3.33, 4.7, 26.6], [-6.74, 4.7, 26.61], [-5.18, 1.2, 26.56], [-7.63, 2.75, 26.44], [-3.13, 1.72, 26.43], [-4.97, 6.03, 26.5], [-2.29, 8.55, 26.05], [-6.27, -0.46, 25.64], [-1.34, 5.36, 26.27], [-8.33, -3.79, 26.03], [-1.41, 2.3, 25.48], [-6.41, -2.69, 25.5], [-8.01, 0.85, 25.52], [-0.48, 9.09, 25.49], [-3.14, -0.3, 24.96], [-2.21, 7.01, 25.04]], "relaxed_positions_A": [[-5.75, 3.32, 6.82], [-5.75, 0.0, 7.92], [-2.87, 1.67, 9.14], [-5.75, 0.0, 11.47], [-2.87, 1.66, 12.64], [-5.75, 3.32, 13.82], [-2.87, 1.66, 16.16], [-5.75, 3.32, 17.34], [-5.75, 0.0, 18.51], [-5.7, 3.24, 20.95], [-5.83, 0.03, 22.72], [-2.52, 1.68, 23.17], [-0.0, 3.32, 6.82], [-8.62, -4.98, 7.92], [-5.74, -3.31, 9.14], [0.0, 0.0, 11.47], [-5.75, -3.32, 12.64], [-8.62, -1.66, 13.82], [-5.75, -3.32, 16.16], [0.0, 3.32, 17.34], [0.0, 0.0, 18.51], [-8.58, -1.58, 20.94], [-8.46, 5.06, 21.87], [-5.65, 6.56, 23.06], [-2.88, -1.66, 6.82], [-2.87, 4.98, 7.92], [-8.62, 1.67, 9.14], [-2.87, 4.98, 11.47], [0.0, 6.64, 12.64], [-2.87, 8.3, 13.82], [0.0, 6.64, 16.16], [-2.87, -1.66, 17.34], [-2.87, 4.98, 18.51], [-2.84, -1.62, 21.03], [-2.86, 4.93, 21.89], [-0.28, 6.9, 23.22], [-3.64, 7.52, 44.36], [-0.79, 7.8, 44.36], [-2.46, 0.17, 44.36], [-3.28, 4.29, 43.92], [-6.8, 4.74, 43.92], [-5.43, 1.47, 43.93], [-7.31, 2.68, 43.53], [-3.38, 2.06, 43.53], [-4.8, 5.77, 43.53], [-2.3, 8.48, 43.57], [-5.81, -0.44, 43.08], [-1.43, 4.91, 43.08], [-8.26, -3.94, 43.08], [-1.24, 2.52, 42.99], [-6.28, -2.57, 42.98], [-7.98, 0.59, 42.99], [-0.81, 9.3, 42.31], [-3.75, -0.6, 42.31], [-2.33, 6.77, 42.31], [-6.62, 2.69, 41.52], [-3.75, 2.64, 41.51], [-5.13, 5.14, 41.52], [-6.19, -0.53, 40.97], [-1.17, 4.63, 40.97], [-8.15, -3.57, 40.97], [-1.52, 2.56, 40.72], [-6.18, -2.82, 40.72], [-7.8, 0.82, 40.72], [-5.17, 3.5, 40.46], [-0.21, 9.4, 40.29], [-4.14, -0.11, 40.29], [-2.54, 6.21, 40.29], [-4.21, -2.43, 39.97], [-0.52, 7.29, 39.97], [-2.15, 0.65, 39.97], [-3.71, 4.22, 39.45], [-6.53, 4.4, 39.46], [-5.27, 1.86, 39.46], [-0.89, 2.77, 38.66], [-6.68, -2.39, 38.66], [-7.94, 0.14, 38.67], [-0.38, 9.42, 38.14], [-4.07, -0.3, 38.14], [-2.43, 6.35, 38.14], [-4.43, -2.39, 37.82], [-0.43, 7.09, 37.82], [-2.01, 0.83, 37.82], [-8.04, -1.48, 37.62], [-3.03, 4.41, 37.42], [-7.03, 4.9, 37.43], [-5.45, 1.19, 37.43], [-7.07, 2.55, 37.11], [-3.4, 2.32, 37.11], [-5.03, 5.62, 37.11], [-6.58, -0.76, 36.58], [-0.78, 4.4, 36.59], [-8.15, -3.12, 36.59], [-3.76, 7.75, 35.79], [-0.93, 7.56, 35.79], [-2.19, 0.14, 35.8], [-3.26, 4.44, 35.27], [-6.94, 4.68, 35.27], [-5.3, 1.37, 35.27], [-7.3, 2.58, 34.95], [-3.31, 2.11, 34.95], [-4.88, 5.81, 34.95], [-2.29, 8.48, 34.75], [-5.9, -0.57, 34.55], [-1.28, 4.9, 34.55], [-8.32, -3.79, 34.56], [-1.32, 2.55, 34.24], [-6.27, -2.66, 34.24], [-7.91, 0.64, 34.24], [-0.83, 9.2, 33.71], [-3.65, -0.58, 33.71], [-2.4, 6.84, 33.72], [-6.64, 2.77, 32.92], [-3.81, 2.59, 32.92], [-5.06, 5.12, 32.92], [-6.13, -0.53, 32.39], [-1.19, 4.68, 32.4], [-8.17, -3.61, 32.4], [-1.55, 2.58, 32.08], [-6.18, -2.87, 32.08], [-7.76, 0.83, 32.08], [-5.17, 3.5, 31.88], [-0.15, 9.39, 31.68], [-4.15, -0.08, 31.68], [-2.57, 6.17, 31.69], [-4.2, 7.53, 31.37], [-0.52, 7.3, 31.36], [-2.16, 0.64, 31.37], [-3.71, 4.22, 30.84], [-6.53, 4.4, 30.84], [-5.27, 1.86, 30.85], [-0.93, 2.76, 30.06], [-6.75, -2.27, 30.06], [-7.98, 0.17, 29.99], [-0.34, 9.36, 29.55], [-4.2, -0.29, 29.53], [-2.44, 6.36, 29.55], [-4.26, -2.34, 29.2], [-0.41, 7.09, 29.27], [-1.81, 0.94, 29.24], [-8.04, -1.45, 28.99], [-3.06, 4.41, 28.78], [-7.01, 4.91, 28.82], [-5.35, 1.3, 28.75], [-7.02, 2.58, 28.47], [-3.39, 2.32, 28.45], [-5.06, 5.74, 28.6], [-6.89, -0.87, 27.7], [-0.96, 4.26, 28.0], [-8.25, -3.29, 28.07], [-3.8, -2.15, 27.06], [-0.97, 7.25, 27.28], [-2.16, 0.0, 27.39], [-3.34, 4.71, 26.59], [-6.74, 4.68, 26.61], [-5.21, 1.2, 26.55], [-7.62, 2.72, 26.41], [-3.15, 1.7, 26.4], [-4.97, 6.03, 26.48], [-2.28, 8.55, 26.03], [-6.27, -0.47, 25.6], [-1.35, 5.34, 26.21], [-8.33, -3.79, 25.98], [-1.42, 2.32, 25.5], [-6.43, -2.7, 25.5], [-8.01, 0.83, 25.51], [-0.49, 9.09, 25.5], [-3.14, -0.28, 24.96], [-2.23, 7.02, 25.03]], "largest_force_eV_per_A": 0.062}, "run_times": ["structure search with the learned potential PET-MAD and D3 (169 atoms): 456 s on 16 vCPUs (Intel Xeon).", "r²SCAN+rVV10 potentials and edges of a bulk crystal in our DFT code, 2 runs (3 to 19 atoms): 7 to 9 s each on 16 vCPUs (AMD EPYC, Intel Xeon).", "HSE06 band edges of a bulk crystal in our DFT code (3 atoms): 6 s on 16 vCPUs (AMD EPYC).", "HSE06 band edges of a bulk crystal in our DFT code (19 atoms): 12 s on 60 vCPUs (AMD EPYC).", "r²SCAN+rVV10 relaxation of a slab in our DFT code, 3 runs (36 to 169 atoms): 46 to 860 s each on 16 vCPUs (Intel Xeon).", "r²SCAN+rVV10 single point of a slab in our DFT code (169 atoms): 310 s on 60 vCPUs (Intel Xeon).", "r²SCAN+rVV10 single point of a slab in our DFT code, 2 runs (36 to 133 atoms): 67 to 301 s each on 16 vCPUs (Intel Xeon)."]}